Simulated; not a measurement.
{"formula": "Sc4Ag3Ga", "space_group": "R-3m", "property": "plasma frequency and Fermi velocity", "method": {"name": "r²SCAN", "program": "The DFT code and BoltzTraP2 26.3.1", "known_error": "In our tests on 28 metals, its plasma frequencies missed the measured ones by 13% in the median and were mostly too high, most of all in the magnets Fe and FeSn, at 1.7 and 2.6 times the measured."}, "notes": ["BoltzTraP2 interpolated the bands from 1030 irreducible k-points. The sums over the Fermi surface are at 300 K, without spin–orbit coupling. The plasma frequency is Drude's, unscreened. All electrons are taken to have one mean free path λ, which isn't calculated. Correlations that make electrons heavier are left out."], "values": {"plasma_frequency_eV": 4.47, "rms_fermi_velocity_1e5_m_per_s": 4.62, "resistivity_times_mean_free_path_1e-16_ohm_m2": 11.8, "lowest_plasma_frequency_eV": 4.33, "highest_plasma_frequency_eV": 4.54, "resistivity_times_mean_free_path_along_best_axis_1e-16_ohm_m2": 11.4, "resistivity_times_mean_free_path_along_worst_axis_1e-16_ohm_m2": 12.6}, "structure": {"cell": {"a": 4.805, "c": 23.604}, "sites": [["Sc", "6c", 0, 0, 0.1266], ["Sc", "6c", 0, 0, 0.3764], ["Ag", "3a", 0, 0, 0], ["Ag", "6c", 0, 0, 0.2515], ["Ga", "3b", 0, 0, 0.5]], "relaxed_in": "r²SCAN", "starting_structure": "a guess, made by putting other elements into a known structure and scaling its cell"}, "ground_state": {"method": "r²SCAN", "program": "dft", "energy_above_hull_meV_per_atom": 12, "magnetic_order": "none"}, "notes_on_the_results": {"notes": ["The plasma frequency is 4.54 eV in the ab plane and 4.33 along c, with a root mean square of 4.47. On their own k-mesh, these sums have 0.70 states per eV and atom at the Fermi level.", "The resistivity times λ is 11.4 × 10⁻¹⁶ Ω m² in the ab plane and 12.6 along c, with a harmonic mean of 11.8."]}, "run_times": {"this_property": ["r²SCAN single point with band energies, 2 runs (8 atoms, 256 k-points): 13 s (bands at 58 k-points) and 25 s (bands at 144 k-points) on 4 vCPUs (Intel Xeon).", "r²SCAN single point with band energies, 5 runs (8 atoms, 256 k-points): from 7 s (bands at 396 k-points) to 24 s (bands at 320 k-points) on 16 vCPUs, summing to 67 s.", "BoltzTraP2, band interpolation and Boltzmann transport, 4 runs (8 atoms, 6 bands): from 5 s (58 irreducible k-points) to 10 s (1,030 irreducible k-points) on 4 vCPUs (AMD EPYC), summing to 26 s.", "Together these used 22 vCPU-minutes."]}}